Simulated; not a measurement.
{"formula": "Nb2Se9", "space_group": "C2/c", "property": "a calculation that gave no result", "of": {"calculation": "band gap's change with temperature"}, "method": {"name": "the non-adiabatic theory of Allen, Heine and Cardona, with r²SCAN's electrons and harmonic phonons from displaced atoms in a supercell", "program": "VASP 6.6.1, and our DFT code for the ground state and the response to a field"}, "caution": "The crystal's structure or ground state is in some doubt; see the notes after the results.", "structure": {"cell": {"a": 10.929, "b": 12.786, "c": 8.191, "beta": 94.77}, "sites": [["Nb", "8f", 0.1312, 0.2316, 0.4139], ["Se", "4e", 0, 0.0813, 0.25], ["Se", "8f", 0.0591, 0.1474, 0.9588], ["Se", "8f", 0.1042, 0.3062, 0.1011], ["Se", "8f", 0.1621, 0.3488, 0.6791], ["Se", "8f", 0.2343, 0.4187, 0.4439]], "relaxed_in": "r²SCAN+rVV10", "starting_structure": "a guess, made by putting other elements into another crystal's structure, and relaxing or resizing it with learned potentials"}, "ground_state": {"method": "r²SCAN+rVV10", "program": "our DFT code", "energy_above_hull_meV_per_atom": 0, "magnetic_order": "none"}, "notes_on_the_results": {"notes": ["In r²SCAN it has an imaginary phonon, of 1i meV, at Γ, so there are no harmonic vibrations to average over. So soft a mode depends on the functional and the meshes, and needn't mean that the crystal distorts.", "The vibrations are calculated without rVV10, in the cell that was relaxed with it, so this may come from the calculation and not from the crystal.", "The remaining notes are on the crystal's structure and ground state.", "At its size, the gap in r²SCAN+rVV10 is typically 20 to 40% too narrow, by our tests, and can be under half the real one."]}, "run_times": {"this_calculation": ["Our DFT code, r²SCAN single point (22 atoms, 48 k-points): 15 s on 16 vCPUs (AMD EPYC).", "Our DFT code, r²SCAN DFPT permittivity and Born charges with their ground state (22 atoms, 48 k-points, further k-points of its own for the field's response): 2.5 min on 16 vCPUs (AMD EPYC).", "The learned potential PET-OMAD, relaxation, and quasi-harmonic phonons in supercells (22-atom unit cell): 1.9 min on 16 vCPUs (AMD EPYC).", "The learned potential PET-MAD, relaxation, and quasi-harmonic phonons in supercells (22-atom unit cell): 2.1 min on 16 vCPUs (Intel Xeon)."]}}